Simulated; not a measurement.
{"material": "Fm-3m Ca(111) on Ia-3 Lu₂O₃(110)", "family": "metals on semiconductors and insulators", "design": {"substrate": "Lu2O3", "film": "Ca", "fit": 1}, "method": "One abrupt interface between two stoichiometric slabs in vacuum, at 0 K, with the film strained to the substrate. Indices are on the axes of each space group's standard setting. Each crystal was relaxed beforehand in r²SCAN+rVV10 in VASP. The learned potential PET-MAD ranked its faces and endings, and with D3 chose the arrangement, and but for magnetic metals and some other magnets set the film's thinning and inner displacements and each slab's far face, which DFT holds as they are. r²SCAN+rVV10 in our DFT code (PAW, 480 eV, dipole correction) relaxed up to 6 Å on each side of the interface, and the same atoms of each slab alone, for up to three pairs of endings. The values are those of the pair with the highest work of separation less the cost of its two cuts, which is the potential's less what the bare slabs gain in DFT. Band edges are those of the unstrained bulk crystals in HSE06, plus any spin–orbit shift from r²SCAN in VASP, lined up by the atoms' potentials in each slab's middle, and followed to the interface along any field there.", "check_against_measurements": {"summary": "The barriers were compared with published measurements on 249 pairs, whatever face was measured and with a pair's two barriers related by its measured gap, and were 0.45 eV off for electrons and 0.53 for holes (root mean square), with the largest misses on wide gaps. Their differences between two substrates under one metal beat predicting none, though for electrons only narrowly without the gaps of over 5 eV, but those between two metals on one substrate didn't: they were 0.44 eV off against 0.38, though 70% of those measured at 0.2 eV or more had the right sign. The works were compared with those of 62 pairs, mostly from liquid drops on ceramics or glass and then raised by 28% (the median by which the solid metals' calculated surface energies exceed their liquids' measured surface tensions), and were 0.76 J/m² too high on average, most of all on nitrides, SiC and diamond, and their differences were worse than predicting none (1.04 against 0.54 J/m²). The dipole is unchecked. Where two metals' barriers were calculated to differ by 0.65 eV or more, the measured difference was typically a third of that, so a ranking of metals is the calculation's, and may not hold in real contacts. The 25 electron barriers that were calculated at 0.6 eV or less, with 1.5 eV or more for holes, were 0.5 eV too low on average. About a fifth of the library was added after this comparison: most of its magnets, ordered alloys and semimetals, every crystal of over 24 atoms, and those with Pr, Nd or a noble gas. Eleven electron barriers with those metals, seven of them Cr's, were then 0.77 eV off, or 0.43 without Cr on BN, which was 2.2 eV too low. Three more were stopped unfinished.", "properties": {"electron barrier": {"bar": "missed, with an error in a change of substrate of 0.63 eV, against a bar of 0.40 and 1.31 for predicting no change", "least_change_taken_as_resolved": "0.65 eV"}, "hole barrier": {"bar": "missed, with an error in a change of substrate of 0.80 eV, against a bar of 0.40 and 1.71 for predicting no change", "least_change_taken_as_resolved": "0.8 eV"}}, "failed": {"a barrier's change between two metals on one substrate": "an error of 0.44 eV, against a bar of 0.40 and 0.38 for predicting no change", "work of separation": "an error in a change of 1.04 J/m², against a bar of 0.45 and 0.54 for predicting no change"}}, "warnings": ["The 4f electrons of Lu are held in the core, as for a trivalent atom, by pslibrary's PAW files with an added f projector that was set by agreement with VASP.", "Only those faces of Lu₂O₃ that have small cells were tried, so it may have one of lower energy.", "Nothing tests how far the two crystals would react in time, or whether this interface could be grown. Other faces, endings or oxygen contents can give very different values."], "caution": "Some of these results are doubtful; see the notes after them.", "substrate": {"formula": "Lu2O3", "space_group": "Ia-3", "face": "(110)", "cells_in_the_ending": 1, "outer_planes_before_relaxing": "LuO₃, Lu₃O₂ at 0.4 Å, O at 0.6 Å, Lu₃O₃ at 2.0 Å", "on_the_relaxed_bare_face": "each element's outermost atom lies at a depth of 0.0 Å for O and 0.2 Å for Lu", "hse06_gap_eV": 5.72, "r2scan_rvv10_gap_without_spin_orbit_coupling_eV": 4.64, "spin_orbit_coupling_included": true, "bare_ionisation_energy_eV": 6.21, "bare_electron_affinity_eV": 0.49}, "film": {"formula": "Ca", "space_group": "Fm-3m", "face": "(111)", "cells_in_the_ending": 1, "outer_planes_before_relaxing": "Ca, Ca at 3.2 Å", "note": "The lattice lengths are the unstrained crystal's, and the bare levels the strained film's.", "bare_work_function_eV": 3.1}, "fit": "11 cells of Ca(111) on 2 of Lu₂O₃(110), with [2-31] along [001], in 148.3 Å² and 244 atoms; the film is strained by +3.7% and −2.7% in the plane and −0.1% along its normal", "values": {"electron_barrier_eV": 0.79, "hole_barrier_eV": 4.93, "work_of_separation_J_per_m2": 1.2, "shortest_distance_across_A": 2.19, "interface_dipole_eV": 1.82}, "standard_errors": {"work_of_separation_J_per_m2": 0.01, "electron_barrier_eV": 0.06, "hole_barrier_eV": 0.06, "interface_dipole_eV": 0.05}, "definitions": {"electron_barrier_eV": "The substrate's conduction edge less the Fermi level.", "hole_barrier_eV": "The Fermi level less the substrate's valence edge.", "work_of_separation_J_per_m2": "The energy to part the interface into two relaxed slabs, with the film still strained.", "shortest_distance_across_A": "The shortest distance between an atom of the substrate and one of the film.", "interface_dipole_eV": "How far joining raises the film's levels against the substrate's, from where a common vacuum level puts them.", "standard_errors": "Rough allowances for tied endings, a field in a slab, charge in r²SCAN's bands or a semimetal's gap on the k-mesh. They aren't statistical, and leave out the method's own error."}, "search": ["the learned potential PET-MAD, with D3's dispersion, relaxed 64 placings of 2 pairs of endings, and has a work of separation of 1.26 J/m² for this one", "Lu₂O₃ ends, before relaxing and in one cell of its face, in LuO₃, Lu₃O₂ at 0.4 Å, O at 0.6 Å, Lu₃O₃ at 2.0 Å"], "other_endings": ["in the same DFT with Lu₂O₃ ending in Lu₃O₃, LuO₃ at 0.4 Å, LuO₃ at 1.8 Å, Lu₃O₂ at 2.2 Å, which ranks 0.02 J/m² behind: electron barrier 0.90 eV, hole barrier 4.81 eV, dipole +1.91 eV and work of separation 1.19 J/m², with a bare ionisation energy of 6.01 eV for Lu₂O₃ and Ca–O nearest across (its joined cell's furthest atom, of Ca, moved 2.76 Å; less sure, for a field in a slab and a rearranged joined cell)", "another pair of endings ties with the first, in this ranking or in the potential's alone, so its values could have come first"], "bonding": "shortest distance across 2.19 Å (Ca–O, the film's atom first); contacts within 1.17 times their covalent radii and 0.7 Å of both atoms' shortest: Ca–O 8.8 per nm² at 2.19–2.75 Å, Ca–Lu 1.3 per nm² at 3.43–3.58 Å", "structure": {"cell_A": [[5.912, 8.36, 0.0], [-11.824, 8.36, 0.0], [0.0, 0.0, 43.2]], "symbols": "Lu O O O Lu Lu O O O Lu O Lu O O Lu Lu O O Lu O Lu O O O Lu Lu O O O Lu O Lu O O Lu Lu O O Lu O Lu O O O Lu Lu O O O Lu O Lu O O Lu Lu O O Lu O Lu O O O Lu Lu O O O Lu O Lu O O Lu Lu O O Lu O Lu O O O Lu Lu O O O Lu O Lu O O Lu Lu O O Lu O Lu O O O Lu Lu O O O Lu O Lu O O Lu Lu O O Lu O Lu O O O Lu Lu O O O Lu O Lu O O Lu Lu O O Lu O Lu O O O Lu Lu O O O Lu O Lu O O Lu Lu O O Lu O Lu O O O Lu Lu O O O Lu O Lu O O Lu Lu O O Lu O Lu O O O Lu Lu O O O Lu O Lu O O Lu Lu O O Lu O Ca Ca Ca Ca Ca Ca Ca Ca Ca Ca Ca Ca Ca Ca Ca Ca Ca Ca Ca Ca Ca Ca Ca Ca Ca Ca Ca Ca Ca Ca Ca Ca Ca Ca Ca Ca Ca Ca Ca Ca Ca Ca Ca Ca", "substrate_atoms": 200, "positions_from_the_learned_potential_A": [[1.67, 4.94, 7.48], [5.23, 7.74, 7.41], [-6.86, 9.11, 7.41], [-8.02, 13.32, 7.49], [-7.61, 11.17, 7.67], [-1.71, 7.02, 7.7], [-5.55, 11.52, 7.8], [1.95, 2.93, 7.75], [-0.44, 5.33, 7.58], [-4.77, 9.49, 7.85], [-0.74, 8.27, 9.02], [4.24, 6.38, 8.99], [1.95, 6.17, 9.15], [-0.46, 2.19, 9.3], [-4.39, 12.5, 9.24], [-7.42, 8.33, 9.32], [-5.45, 14.47, 9.42], [-7.92, 10.46, 9.66], [-10.19, 10.31, 9.62], [-5.26, 8.45, 9.68], [-1.29, 7.15, 10.98], [-5.45, 11.51, 11.03], [-7.87, 13.8, 11.0], [-0.45, 5.08, 11.12], [1.68, 5.51, 11.22], [-4.26, 9.69, 11.19], [1.97, 3.37, 11.28], [0.81, 7.6, 11.37], [-11.0, 9.11, 11.38], [-7.57, 11.65, 11.43], [3.79, 8.36, 12.7], [-4.63, 12.68, 12.78], [-2.25, 6.5, 12.79], [-8.16, 10.13, 12.94], [4.43, 6.27, 13.02], [1.48, 2.09, 13.02], [-0.7, 2.41, 13.11], [2.25, 6.04, 13.26], [1.67, 8.22, 13.26], [-6.74, 12.55, 13.34], [-4.24, 9.27, 14.59], [2.12, 3.41, 14.67], [-0.83, 4.95, 14.68], [-10.85, 9.18, 14.76], [-1.67, 7.04, 14.83], [-7.59, 11.22, 14.83], [0.45, 7.46, 14.91], [4.94, 7.13, 14.99], [-6.36, 9.41, 15.0], [1.28, 5.36, 15.07], [-6.62, 12.45, 16.32], [1.28, 2.23, 16.4], [-3.93, 10.41, 16.41], [2.51, 6.41, 16.56], [-7.39, 8.36, 16.64], [-1.48, 4.18, 16.64], [-8.42, 10.31, 16.73], [-1.98, 6.31, 16.88], [-7.19, 14.49, 16.88], [0.7, 4.27, 16.96], [-7.19, 11.36, 18.21], [0.45, 7.31, 18.29], [-10.85, 9.59, 18.3], [-6.36, 9.26, 18.38], [-4.24, 9.68, 18.45], [1.67, 5.5, 18.45], [4.94, 7.54, 18.53], [-5.08, 11.78, 18.61], [-8.04, 13.31, 18.62], [-1.67, 7.45, 18.69], [0.77, 4.21, 20.0], [-7.56, 8.51, 20.02], [-8.14, 10.7, 20.08], [-5.21, 14.33, 20.23], [1.48, 2.13, 20.21], [4.42, 6.26, 20.27], [2.25, 6.59, 20.41], [-3.65, 10.19, 20.56], [-1.33, 4.01, 20.51], [-9.68, 8.4, 20.65], [1.65, 5.1, 21.9], [5.14, 7.52, 22.14], [-6.76, 9.11, 21.98], [-7.9, 13.35, 22.02], [-7.59, 11.21, 22.14], [-1.63, 7.11, 22.06], [-5.44, 11.62, 22.24], [1.96, 2.97, 22.2], [-0.51, 5.28, 22.35], [-4.64, 9.5, 22.39], [-0.82, 8.16, 23.78], [4.25, 6.31, 23.73], [2.02, 6.09, 23.82], [-0.53, 2.29, 24.09], [-4.36, 12.49, 23.87], [1.44, 8.23, 23.85], [-5.68, 14.02, 24.61], [-8.06, 10.37, 24.18], [-10.26, 10.23, 23.92], [-5.3, 8.39, 24.24], [-1.29, 13.3, 7.48], [-3.64, 7.74, 7.41], [2.01, 9.11, 7.41], [-5.06, 4.96, 7.49], [1.26, 11.17, 7.67], [-4.66, 15.38, 7.7], [-2.59, 3.16, 7.8], [-1.0, 11.29, 7.75], [-3.39, 13.69, 7.58], [4.1, 9.49, 7.85], [-9.61, 8.27, 9.02], [-4.63, 6.38, 8.99], [-6.92, 6.17, 9.15], [-3.42, 10.55, 9.3], [-1.44, 4.14, 9.24], [1.44, 8.33, 9.32], [-2.49, 6.11, 9.42], [0.95, 10.46, 9.66], [-1.32, 10.31, 9.62], [3.61, 8.45, 9.68], [-4.24, 15.51, 10.98], [-2.5, 3.15, 11.03], [-4.91, 5.44, 11.0], [-3.4, 13.44, 11.12], [-7.19, 5.51, 11.22], [-1.3, 1.33, 11.19], [-0.98, 11.73, 11.28], [-8.06, 7.6, 11.37], [-2.14, 9.11, 11.38], [-4.62, 3.29, 11.43], [-5.08, 8.36, 12.7], [-1.67, 4.32, 12.78], [-5.21, 14.86, 12.79], [0.7, 10.13, 12.94], [-4.43, 6.27, 13.02], [-1.48, 10.45, 13.02], [-3.66, 10.77, 13.11], [-6.62, 6.04, 13.26], [-7.19, 8.22, 13.26], [-3.79, 4.18, 13.34], [-1.28, 0.91, 14.59], [-0.83, 11.77, 14.67], [-3.79, 13.31, 14.68], [-1.98, 9.18, 14.76], [-4.63, 15.4, 14.83], [1.28, 11.22, 14.83], [-8.42, 7.46, 14.91], [-3.93, 7.13, 14.99], [2.51, 9.41, 15.0], [-7.59, 5.36, 15.07], [-3.66, 4.09, 16.32], [-1.67, 10.59, 16.4], [-0.97, 2.05, 16.41], [-6.36, 6.41, 16.56], [1.48, 8.36, 16.64], [-4.43, 12.54, 16.64], [0.45, 10.31, 16.73], [-4.94, 14.68, 16.88], [-4.24, 6.13, 16.88], [-2.25, 12.63, 16.96], [1.67, 11.36, 18.21], [-8.42, 7.31, 18.29], [-1.98, 9.59, 18.3], [2.51, 9.26, 18.38], [-1.28, 1.32, 18.45], [-7.19, 5.5, 18.45], [-3.93, 7.54, 18.53], [-2.12, 3.41, 18.61], [-5.08, 4.95, 18.62], [-10.54, 7.45, 18.69], [-2.16, 12.57, 20.01], [1.33, 8.51, 20.02], [0.74, 10.7, 20.09], [-2.24, 5.97, 20.23], [-1.47, 10.49, 20.22], [-4.44, 6.25, 20.26], [-6.61, 6.6, 20.42], [-0.71, 1.81, 20.62], [-4.27, 12.39, 20.49], [-0.8, 8.4, 20.66], [-1.29, 13.45, 21.91], [-3.74, 7.53, 22.06], [2.17, 9.1, 21.99], [-4.95, 4.99, 22.04], [1.28, 11.21, 22.15], [-4.58, 15.44, 22.05], [-2.5, 3.25, 22.26], [-1.0, 11.31, 22.24], [-3.45, 13.62, 22.33], [4.25, 9.5, 22.52], [-9.73, 8.16, 23.77], [-4.65, 6.4, 23.69], [-6.85, 6.13, 23.83], [-3.49, 10.51, 23.98], [-1.51, 4.23, 23.9], [-7.43, 8.27, 23.87], [-2.78, 5.81, 24.6], [0.86, 10.37, 24.16], [-1.37, 10.24, 24.0], [3.57, 8.29, 24.38], [-5.07, 6.81, 35.79], [1.83, 10.42, 32.69], [-4.85, 4.13, 29.71], [1.04, 10.63, 26.38], [-1.31, 7.57, 35.79], [-0.32, 2.82, 32.69], [-0.89, 4.95, 29.39], [-0.54, 2.43, 26.5], [-0.23, 11.37, 35.79], [0.75, 6.62, 32.69], [0.22, 8.59, 29.37], [-1.17, 7.35, 25.89], [1.38, 4.53, 35.79], [-9.46, 8.14, 32.69], [-10.12, 10.27, 29.5], [-10.33, 7.41, 25.84], [2.45, 8.33, 35.79], [-8.38, 11.94, 32.69], [2.95, 5.58, 29.49], [1.63, 5.16, 25.91], [-2.38, 3.77, 35.79], [4.51, 7.38, 32.69], [3.83, 9.63, 29.73], [3.47, 7.96, 26.63], [-7.76, 9.85, 35.79], [-6.77, 5.1, 32.69], [-7.34, 7.31, 29.13], [-7.25, 5.26, 25.92], [-6.68, 13.65, 35.79], [-5.7, 8.9, 32.69], [-6.23, 10.97, 29.65], [-8.14, 10.45, 26.45], [0.3, 0.73, 35.79], [-4.62, 12.7, 32.69], [-5.21, 15.0, 29.63], [-6.11, 13.19, 26.72], [-4.0, 10.61, 35.79], [-3.01, 5.86, 32.69], [-3.55, 7.97, 29.49], [-3.43, 5.37, 26.74], [-2.92, 14.41, 35.79], [-1.94, 9.66, 32.69], [-2.61, 11.78, 29.09], [-4.42, 9.51, 25.97]], "relaxed_positions_A": [[1.67, 4.94, 7.48], [5.23, 7.74, 7.41], [-6.86, 9.11, 7.41], [-8.02, 13.32, 7.49], [-7.61, 11.17, 7.67], [-1.71, 7.02, 7.7], [-5.55, 11.52, 7.8], [1.95, 2.93, 7.75], [-0.44, 5.33, 7.58], [-4.77, 9.49, 7.85], [-0.74, 8.27, 9.02], [4.24, 6.38, 8.99], [1.95, 6.17, 9.15], [-0.46, 2.19, 9.3], [-4.39, 12.5, 9.24], [-7.42, 8.33, 9.32], [-5.45, 14.47, 9.42], [-7.92, 10.46, 9.66], [-10.19, 10.31, 9.62], [-5.26, 8.45, 9.68], [-1.29, 7.15, 10.98], [-5.45, 11.51, 11.03], [-7.87, 13.8, 11.0], [-0.45, 5.08, 11.12], [1.68, 5.51, 11.22], [-4.26, 9.69, 11.19], [1.97, 3.37, 11.28], [0.81, 7.6, 11.37], [-11.0, 9.11, 11.38], [-7.57, 11.65, 11.43], [3.79, 8.36, 12.7], [-4.63, 12.68, 12.78], [-2.25, 6.5, 12.79], [-8.16, 10.13, 12.94], [4.43, 6.27, 13.02], [1.48, 2.09, 13.02], [-0.7, 2.41, 13.11], [2.25, 6.04, 13.26], [1.67, 8.22, 13.26], [-6.74, 12.55, 13.34], [-4.24, 9.27, 14.59], [2.12, 3.41, 14.67], [-0.83, 4.95, 14.68], [-10.85, 9.18, 14.76], [-1.67, 7.04, 14.83], [-7.59, 11.22, 14.83], [0.45, 7.46, 14.91], [4.94, 7.13, 14.99], [-6.36, 9.41, 15.0], [1.28, 5.36, 15.07], [-6.62, 12.45, 16.32], [1.28, 2.23, 16.4], [-3.93, 10.41, 16.41], [2.51, 6.41, 16.56], [-7.39, 8.36, 16.64], [-1.48, 4.18, 16.64], [-8.42, 10.31, 16.73], [-1.98, 6.31, 16.88], [-7.19, 14.49, 16.88], [0.7, 4.27, 16.96], [-7.19, 11.36, 18.21], [0.45, 7.31, 18.29], [-10.85, 9.59, 18.3], [-6.36, 9.26, 18.38], [-4.24, 9.68, 18.45], [1.67, 5.5, 18.45], [4.94, 7.54, 18.53], [-5.08, 11.78, 18.61], [-8.04, 13.31, 18.62], [-1.67, 7.45, 18.69], [0.81, 4.18, 19.94], [-7.6, 8.5, 20.0], [-8.16, 10.68, 20.02], [-5.21, 14.31, 20.2], [1.47, 2.09, 20.22], [4.43, 6.28, 20.26], [2.25, 6.6, 20.35], [-3.65, 10.22, 20.5], [-1.29, 4.03, 20.49], [-9.72, 8.35, 20.63], [1.67, 5.1, 21.83], [5.09, 7.56, 22.0], [-6.76, 9.14, 21.88], [-7.9, 13.36, 21.95], [-7.57, 11.23, 22.09], [-1.69, 7.05, 22.1], [-5.42, 11.63, 22.18], [2.0, 2.98, 22.14], [-0.47, 5.24, 22.23], [-4.63, 9.52, 22.32], [-0.76, 8.29, 23.62], [4.24, 6.36, 23.63], [1.99, 6.19, 23.66], [-0.48, 2.29, 23.92], [-4.32, 12.48, 23.82], [1.46, 8.31, 23.73], [-5.5, 14.27, 24.13], [-8.01, 10.4, 24.05], [-10.21, 10.28, 23.86], [-5.28, 8.42, 24.11], [-1.29, 13.3, 7.48], [-3.64, 7.74, 7.41], [2.01, 9.11, 7.41], [-5.06, 4.96, 7.49], [1.26, 11.17, 7.67], [-4.66, 15.38, 7.7], [-2.59, 3.16, 7.8], [-1.0, 11.29, 7.75], [-3.39, 13.69, 7.58], [4.1, 9.49, 7.85], [-9.61, 8.27, 9.02], [-4.63, 6.38, 8.99], [-6.92, 6.17, 9.15], [-3.42, 10.55, 9.3], [-1.44, 4.14, 9.24], [1.44, 8.33, 9.32], [-2.49, 6.11, 9.42], [0.95, 10.46, 9.66], [-1.32, 10.31, 9.62], [3.61, 8.45, 9.68], [-4.24, 15.51, 10.98], [-2.5, 3.15, 11.03], [-4.91, 5.44, 11.0], [-3.4, 13.44, 11.12], [-7.19, 5.51, 11.22], [-1.3, 1.33, 11.19], [-0.98, 11.73, 11.28], [-8.06, 7.6, 11.37], [-2.14, 9.11, 11.38], [-4.62, 3.29, 11.43], [-5.08, 8.36, 12.7], [-1.67, 4.32, 12.78], [-5.21, 14.86, 12.79], [0.7, 10.13, 12.94], [-4.43, 6.27, 13.02], [-1.48, 10.45, 13.02], [-3.66, 10.77, 13.11], [-6.62, 6.04, 13.26], [-7.19, 8.22, 13.26], [-3.79, 4.18, 13.34], [-1.28, 0.91, 14.59], [-0.83, 11.77, 14.67], [-3.79, 13.31, 14.68], [-1.98, 9.18, 14.76], [-4.63, 15.4, 14.83], [1.28, 11.22, 14.83], [-8.42, 7.46, 14.91], [-3.93, 7.13, 14.99], [2.51, 9.41, 15.0], [-7.59, 5.36, 15.07], [-3.66, 4.09, 16.32], [-1.67, 10.59, 16.4], [-0.97, 2.05, 16.41], [-6.36, 6.41, 16.56], [1.48, 8.36, 16.64], [-4.43, 12.54, 16.64], [0.45, 10.31, 16.73], [-4.94, 14.68, 16.88], [-4.24, 6.13, 16.88], [-2.25, 12.63, 16.96], [1.67, 11.36, 18.21], [-8.42, 7.31, 18.29], [-1.98, 9.59, 18.3], [2.51, 9.26, 18.38], [-1.28, 1.32, 18.45], [-7.19, 5.5, 18.45], [-3.93, 7.54, 18.53], [-2.12, 3.41, 18.61], [-5.08, 4.95, 18.62], [-10.54, 7.45, 18.69], [-2.13, 12.54, 19.95], [1.28, 8.51, 20.01], [0.71, 10.68, 20.04], [-2.25, 5.95, 20.19], [-1.47, 10.46, 20.23], [-4.43, 6.26, 20.24], [-6.62, 6.6, 20.35], [-0.7, 1.83, 20.54], [-4.23, 12.39, 20.49], [-0.83, 8.37, 20.6], [-1.26, 13.46, 21.84], [-3.79, 7.57, 21.91], [2.15, 9.13, 21.9], [-4.94, 5.0, 21.95], [1.29, 11.23, 22.1], [-4.64, 15.37, 22.13], [-2.49, 3.26, 22.17], [-0.97, 11.32, 22.19], [-3.4, 13.57, 22.24], [4.25, 9.53, 22.45], [-9.65, 8.22, 23.65], [-4.62, 6.43, 23.59], [-6.86, 6.23, 23.66], [-3.43, 10.49, 23.83], [-1.51, 4.24, 23.79], [-7.39, 8.33, 23.76], [-2.53, 6.1, 24.02], [0.9, 10.4, 24.06], [-1.32, 10.33, 23.99], [3.58, 8.34, 24.23], [-5.05, 6.87, 35.69], [1.85, 10.48, 32.59], [-4.92, 4.15, 29.66], [1.18, 10.78, 26.2], [-1.29, 7.63, 35.69], [-0.3, 2.88, 32.59], [-0.87, 4.98, 29.4], [-0.46, 2.55, 26.41], [-0.21, 11.43, 35.69], [0.77, 6.68, 32.59], [0.22, 8.61, 29.11], [-1.21, 7.35, 25.64], [1.4, 4.59, 35.69], [-9.44, 8.2, 32.59], [-10.07, 10.32, 29.41], [-10.24, 7.41, 25.71], [2.47, 8.39, 35.69], [-8.36, 12.0, 32.59], [2.97, 5.61, 29.38], [1.65, 5.26, 25.75], [-2.36, 3.83, 35.69], [4.53, 7.44, 32.59], [3.82, 9.72, 29.62], [3.58, 8.06, 26.48], [-7.74, 9.91, 35.69], [-6.75, 5.16, 32.59], [-7.33, 7.36, 28.99], [-7.07, 5.45, 25.78], [-6.66, 13.71, 35.69], [-5.68, 8.96, 32.59], [-6.18, 11.02, 29.57], [-8.05, 10.6, 26.29], [0.32, 0.79, 35.69], [-4.6, 12.76, 32.59], [-5.2, 15.08, 29.54], [-6.13, 13.28, 26.62], [-3.98, 10.67, 35.69], [-2.99, 5.92, 32.59], [-3.54, 8.0, 29.41], [-3.35, 5.38, 26.77], [-2.9, 14.47, 35.69], [-1.92, 9.72, 32.59], [-2.61, 11.79, 28.43], [-4.43, 9.47, 25.85]], "largest_force_eV_per_A": 0.064}, "notes_on_the_results": {"known_limit": "Against measurements of liquid metals on crystals with a gap, this method's works of separation did worse than predicting no change. They are those of ideal, clean faces, and can be many times the measured ones, above all on diamond, SiC and nitrides. Where our DFT code holds a lanthanide's 4f shell in the core, it uses pslibrary's PAW files with an added f projector. That projector was set by agreement with VASP, so a repeat in VASP isn't wholly independent. ", "warnings": ["The slab of Lu₂O₃ carries a field, by which its levels are put 0.31 eV lower at the interface than in its middle. The values are less sure for that.", "The joined cell has rearranged, moving an atom of Ca in Ca by 2.3 Å, and another search could end elsewhere."]}, "run_times": ["structure search with the learned potential PET-MAD and D3 (244 atoms): 747 s on 16 vCPUs (AMD EPYC).", "r²SCAN+rVV10 potentials and edges of a bulk crystal in our DFT code (40 atoms): 13 s on 16 vCPUs (AMD EPYC).", "HSE06 band edges of a bulk crystal in our DFT code (40 atoms): 102 s on 60 vCPUs (AMD EPYC).", "r²SCAN+rVV10 relaxation of a slab in our DFT code, 7 runs (44 to 244 atoms): 79 to 13,857 s each on 16 vCPUs (AMD EPYC, Intel Xeon).", "r²SCAN+rVV10 single point of a slab in our DFT code, 2 runs (244 atoms): 2,014 to 2,199 s each on 60 vCPUs (Intel Xeon).", "r²SCAN+rVV10 single point of a slab in our DFT code, 3 runs (44 to 200 atoms): 145 to 1,458 s each on 16 vCPUs (AMD EPYC, Intel Xeon)."]}